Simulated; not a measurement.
{"formula": "Cs2KGdI6", "space_group": "Fm-3m", "property": "orbital make-up of the electronic states", "method": {"name": "r²SCAN+rVV10, with Löwdin's projections of the states", "program": "our DFT code", "known_error": "In our tests on 61 crystals, our DFT code and VASP agreed within 0.05 eV on a centre and 1 point on a share nine times in ten, but another choice of orbitals often changes a share by 10 to 60% of itself, and typically moves a centre by 0.1 eV, or by 0.3 for an early metal's d and 0.7 for a metal's p."}, "notes": ["Our DFT code projects the states on free atoms' orbitals, made orthogonal by Löwdin's method, and our own script averages over energy, so counts and shares are approximate.", "A shell's centre is the mean energy of the middle 80% of its filled states, over all its element's atoms, and its marks are the means around their 10% and 90% points. Its count includes its share of the bonds, so a formally empty shell has one too.", "r²SCAN puts Gd's filled 4f states about 3 eV too high, and its empty ones too low.", "Energies are from the valence-band top, and states are counted down to −12 eV, or −17 for Cs 5p, K 3p, Gd 5d and I 5p. A shell may have gaps between its marks, so its centre is a mean and needn't be a level. Weight in a distant band can pull a mark far out, and the centre too.", "The shares of the highest filled and the lowest empty state are means over any states that are degenerate with them. Those within 0.3 eV can differ, since a flatter band nearby can outweigh that state.", "The rest of the states lies in shells that aren't named, such as most elements' outer s, or in no orbital, as between the atoms. Most metals' empty p shells aren't projected on, so their neighbours' counts and shares take in part of that weight.", "The empty d shell of Cs isn't projected on, so the other atoms' shares take in part of that weight.", "The d shell of Gd is wide enough to take in part of the neighbours' states, so its weight in the filled states can be too high.", "These states are calculated without spin–orbit coupling, which would split Cs 5p, Gd 4f and I 5p.", "The remaining notes are on the crystal's structure and ground state.", "The gap of a halide in r²SCAN+rVV10 is typically 25 to 35% too narrow, by our tests.", "With spin–orbit coupling a gap in r²SCAN+rVV10 is usually too narrow, so it needn't be nearer the real one than the gap without.", "r²SCAN+rVV10 can choose the wrong magnetic order, or give one to a crystal that really has none."], "caution": "The crystal's structure or ground state is in some doubt; see the notes after the results.", "values": {"filled_shells": {"Cs 5p": {"electrons_per_atom": 6.0, "centre_eV": -7.62, "lower_mark_eV": -7.7, "upper_mark_eV": -7.6}, "K 3p": {"electrons_per_atom": 6.0, "centre_eV": -12.55, "lower_mark_eV": -12.6, "upper_mark_eV": -12.1}, "Gd 5d": {"electrons_per_atom": 1.8, "centre_eV": null, "lower_mark_eV": null, "upper_mark_eV": -1.3}, "Gd 4f": {"electrons_per_atom": 7.1, "centre_eV": -4.27, "lower_mark_eV": -4.3, "upper_mark_eV": -4.2}, "I 5p": {"electrons_per_atom": 5.5, "centre_eV": -1.04, "lower_mark_eV": -1.9, "upper_mark_eV": -0.3}}, "shares_within_0.3_eV_of_the_valence_band_top_percent": {"I 5p": 99, "the rest": 1}, "shares_within_0.3_eV_of_the_conduction_band_bottom_percent": {"Gd 4f": 98, "I 5p": 1, "the rest": 1}, "shares_of_the_highest_filled_state_percent": {"I 5p": 100}, "shares_of_the_lowest_empty_state_percent": {"Gd 4f": 99, "the rest": 1}, "other_spins_edge_below_the_valence_band_top_eV": 0.01, "other_spins_edge_above_the_conduction_band_bottom_eV": 0.71, "top_and_bottom_have_opposite_spins": true}, "structure": {"cell": {"a": 12.562}, "sites": [["Cs", "8c", 0.25, 0.25, 0.25], ["K", "4a", 0, 0, 0], ["Gd", "4b", 0.5, 0.5, 0.5], ["I", "24e", 0.2599, 0, 0]], "relaxed_in": "r²SCAN+rVV10", "starting_structure": "a guess, made by putting other elements into another crystal's structure, and relaxing or resizing it with learned potentials"}, "ground_state": {"method": "r²SCAN+rVV10", "program": "our DFT code", "energy_above_hull_meV_per_atom": 49, "magnetic_order": "ferromagnetic", "kind_of_order_is_decided_in_this_method": false}, "notes_on_the_results": {"notes": ["Part of Gd 5d lies far down, among the s bands, which pull its lower mark down to −10.4 eV, and can pull its centre too, which comes out at −2.39 eV, so neither is given as a value.", "The highest energy at which Cs 5p holds most of the states is −7.57 eV, and the next band begins 3.25 eV above that. The highest energy at which K 3p holds most of the states is −12.52 eV, and the next band begins 1.00 eV above that.", "The remaining notes are on the crystal's structure and ground state.", "The magnetic order is undecided, since the lowest states are too close to rank with confidence. The spins lie 8.9 Å or more apart and hardly couple, so they would be paramagnetic at all but the lowest temperatures."]}, "run_times": {"this_property": ["Our DFT code, r²SCAN+rVV10 single point with density of states (10 atoms, 4×4×4 k-mesh, 8×8×8 k-mesh for the density of states, spin-polarised): 59 s on 16 vCPUs (Intel Xeon)."]}}